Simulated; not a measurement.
{"material": "Fm-3m NdS(100) on P6₃mc CuI(10-10)", "family": "metals on semiconductors and insulators", "design": {"substrate": "CuI P6_3mc", "film": "NdS", "fit": 1}, "method": "One abrupt interface between two stoichiometric slabs in vacuum, at 0 K, with the film strained to the substrate. Indices are on the axes of each space group's standard setting. Each crystal was relaxed beforehand in r²SCAN+rVV10 in VASP. The learned potential PET-MAD ranked its faces and endings, and with D3 chose the arrangement, and but for magnetic metals and some other magnets set the film's thinning and inner displacements and each slab's far face, which DFT holds as they are. r²SCAN+rVV10 in our DFT code (PAW, 480 eV, dipole correction) relaxed up to 6 Å on each side of the interface, and the same atoms of each slab alone, for up to three pairs of endings. The values are those of the pair with the highest work of separation less the cost of its two cuts, which is the potential's less what the bare slabs gain in DFT. Band edges are those of the unstrained bulk crystals in HSE06, plus any spin–orbit shift from r²SCAN in VASP, lined up by the atoms' potentials in each slab's middle, and followed to the interface along any field there.", "check_against_measurements": {"summary": "The barriers were compared with published measurements on 249 pairs, whatever face was measured and with a pair's two barriers related by its measured gap, and were 0.45 eV off for electrons and 0.53 for holes (root mean square), with the largest misses on wide gaps. Their differences between two substrates under one metal beat predicting none, though for electrons only narrowly without the gaps of over 5 eV, but those between two metals on one substrate didn't: they were 0.44 eV off against 0.38, though 70% of those measured at 0.2 eV or more had the right sign. The works were compared with those of 62 pairs, mostly from liquid drops on ceramics or glass and then raised by 28% (the median by which the solid metals' calculated surface energies exceed their liquids' measured surface tensions), and were 0.76 J/m² too high on average, most of all on nitrides, SiC and diamond, and their differences were worse than predicting none (1.04 against 0.54 J/m²). The dipole is unchecked. Where two metals' barriers were calculated to differ by 0.65 eV or more, the measured difference was typically a third of that, so a ranking of metals is the calculation's, and may not hold in real contacts. The 25 electron barriers that were calculated at 0.6 eV or less, with 1.5 eV or more for holes, were 0.5 eV too low on average. About a fifth of the library was added after this comparison: most of its magnets, ordered alloys and semimetals, every crystal of over 24 atoms, and those with Pr, Nd or a noble gas. Eleven electron barriers with those metals, seven of them Cr's, were then 0.77 eV off, or 0.43 without Cr on BN, which was 2.2 eV too low. Three more were stopped unfinished.", "properties": {"electron barrier": {"bar": "missed, with an error in a change of substrate of 0.63 eV, against a bar of 0.40 and 1.31 for predicting no change", "least_change_taken_as_resolved": "0.65 eV"}, "hole barrier": {"bar": "missed, with an error in a change of substrate of 0.80 eV, against a bar of 0.40 and 1.71 for predicting no change", "least_change_taken_as_resolved": "0.8 eV"}}, "failed": {"a barrier's change between two metals on one substrate": "an error of 0.44 eV, against a bar of 0.40 and 0.38 for predicting no change", "work of separation": "an error in a change of 1.04 J/m², against a bar of 0.45 and 0.54 for predicting no change"}}, "warnings": ["The 4f electrons of Nd are held in the core, as for a trivalent atom, by pslibrary's PAW files with an added f projector that was set by agreement with VASP.", "Nothing tests how far the two crystals would react in time, or whether this interface could be grown. Other faces, endings or oxygen contents can give very different values."], "caution": "Some of these results are doubtful; see the notes after them.", "substrate": {"formula": "CuI", "space_group": "P6_3mc", "lattice_lengths_A": [4.216, 4.216, 6.964], "face": "(10-10)", "cells_in_the_ending": 1, "outer_planes_before_relaxing": "CuI, CuI at 1.2 Å", "on_the_relaxed_bare_face": "each element's outermost atom lies at a depth of 0.0 Å for I and 1.3 Å for Cu", "hse06_gap_eV": 2.59, "r2scan_rvv10_gap_without_spin_orbit_coupling_eV": 1.72, "spin_orbit_coupling_included": true, "bare_ionisation_energy_eV": 5.46, "bare_electron_affinity_eV": 2.87}, "film": {"formula": "NdS", "space_group": "Fm-3m", "lattice_lengths_A": [5.735, 5.735, 5.735], "face": "(100)", "cells_in_the_ending": 1, "outer_planes_before_relaxing": "NdS, NdS at 2.9 Å", "on_the_relaxed_bare_face": "each element's outermost atom lies at a depth of 0.0 Å for S and 0.3 Å for Nd", "note": "The lattice lengths are the unstrained crystal's, and the bare levels the strained film's.", "bare_work_function_eV": 2.33}, "fit": "5 cells of NdS(100) on 3 of CuI(10-10), with [011] along [1-210], in 88.1 Å² and 110 atoms; the film is strained by +4.0% and +3.0% in the plane and −0.8% along its normal", "values": {"electron_barrier_eV": 0.75, "hole_barrier_eV": 1.85, "work_of_separation_J_per_m2": 0.57, "shortest_distance_across_A": 2.18, "interface_dipole_eV": -1.29}, "standard_errors": {}, "definitions": {"electron_barrier_eV": "The substrate's conduction edge less the Fermi level.", "hole_barrier_eV": "The Fermi level less the substrate's valence edge.", "work_of_separation_J_per_m2": "The energy to part the interface into two relaxed slabs, with the film still strained.", "shortest_distance_across_A": "The shortest distance between an atom of the substrate and one of the film.", "interface_dipole_eV": "How far joining raises the film's levels against the substrate's, from where a common vacuum level puts them."}, "search": ["the learned potential PET-MAD, with D3's dispersion, relaxed 32 placings, and has a work of separation of 0.60 J/m² for this one", "CuI ends, before relaxing and in one cell of its face, in CuI, CuI at 1.2 Å", "NdS ends, before relaxing and in one cell of its face, in NdS, NdS at 2.9 Å", "the potential has no spin, and was given La in place of Nd"], "other_endings": [], "bonding": "shortest distance across 2.18 Å (S–Cu, the film's atom first); contacts within 1.17 times their covalent radii and 0.7 Å of both atoms' shortest: S–Cu 2.3 per nm² at 2.18 Å, Nd–I 4.5 per nm² at 3.23–3.67 Å, Nd–Cu 1.1 per nm² at 3.33 Å", "structure": {"cell_A": [[4.216, 0.0, 0.0], [0.0, 20.892, 0.0], [0.0, 0.0, 44.8]], "symbols": "Cu I Cu I Cu I Cu I Cu I Cu I Cu I Cu I Cu I Cu I Cu I Cu I Cu I Cu I Cu I Cu I Cu I Cu I Cu I Cu I Cu I Cu I Cu I Cu I Cu I Cu I Cu I Cu I Cu I Cu I Nd S Nd S Nd S Nd S Nd S Nd S Nd S Nd S Nd S Nd S Nd S Nd S Nd S Nd S Nd S Nd S Nd S Nd S Nd S Nd S Nd S Nd S Nd S Nd S Nd S", "substrate_atoms": 60, "positions_from_the_learned_potential_A": [[3.69, 20.58, 8.41], [4.07, 4.54, 7.09], [1.96, 3.82, 8.36], [1.64, 1.15, 8.35], [2.18, 0.07, 10.62], [2.1, 4.44, 10.87], [0.0, 3.48, 12.03], [0.0, 0.9, 12.03], [4.22, 0.0, 14.47], [4.22, 4.38, 14.47], [2.11, 3.48, 15.69], [2.11, 0.9, 15.69], [2.11, 0.0, 18.12], [2.11, 4.38, 18.12], [0.01, 3.55, 19.39], [0.0, 0.95, 19.26], [0.05, 20.84, 21.57], [4.01, 4.36, 21.91], [0.49, 2.81, 23.78], [2.14, 0.84, 22.8], [3.69, 6.65, 8.41], [4.07, 11.5, 7.09], [1.96, 10.79, 8.36], [1.64, 8.11, 8.35], [2.18, 7.03, 10.62], [2.1, 11.4, 10.87], [0.0, 10.45, 12.03], [0.0, 7.86, 12.03], [4.22, 6.97, 14.47], [4.22, 11.35, 14.47], [2.11, 10.45, 15.69], [2.11, 7.86, 15.69], [2.11, 6.97, 18.12], [2.11, 11.35, 18.12], [0.01, 10.45, 19.33], [4.21, 7.86, 19.32], [0.05, 6.9, 21.69], [4.02, 11.37, 21.78], [0.93, 10.22, 23.73], [2.09, 8.02, 22.83], [3.69, 13.61, 8.41], [4.07, 18.47, 7.09], [1.96, 17.75, 8.36], [1.64, 15.07, 8.35], [2.18, 14.0, 10.62], [2.1, 18.36, 10.87], [0.0, 17.41, 12.03], [0.0, 14.83, 12.03], [4.22, 13.93, 14.47], [4.22, 18.31, 14.47], [2.11, 17.41, 15.69], [2.11, 14.83, 15.69], [2.11, 13.93, 18.12], [2.11, 18.31, 18.12], [0.0, 17.4, 19.28], [0.01, 14.83, 19.32], [0.15, 13.89, 21.68], [4.2, 18.28, 21.76], [2.1, 17.25, 22.71], [2.24, 14.74, 22.96], [2.47, 0.11, 37.47], [0.36, 18.91, 37.71], [0.37, 18.91, 34.7], [2.47, 0.11, 34.67], [2.47, 0.11, 31.76], [0.36, 18.91, 31.76], [0.36, 18.91, 28.85], [2.46, 16.82, 28.81], [2.45, 0.05, 25.96], [0.34, 18.89, 25.86], [2.47, 16.82, 37.47], [0.36, 14.73, 37.71], [0.37, 14.74, 34.7], [2.47, 16.82, 34.67], [2.47, 16.82, 31.76], [0.36, 14.73, 31.76], [0.35, 14.72, 28.88], [2.47, 12.64, 28.77], [2.46, 16.8, 25.9], [0.34, 14.71, 26.0], [2.47, 12.65, 37.47], [0.36, 10.56, 37.71], [0.37, 10.56, 34.7], [2.47, 12.65, 34.67], [2.47, 12.64, 31.76], [0.36, 10.55, 31.76], [0.37, 10.55, 28.84], [2.47, 8.47, 28.86], [2.48, 12.68, 25.86], [0.38, 10.57, 25.85], [2.47, 8.47, 37.47], [0.36, 6.38, 37.71], [0.37, 6.38, 34.7], [2.47, 8.47, 34.67], [2.47, 8.46, 31.76], [0.36, 6.37, 31.76], [0.36, 6.37, 28.87], [2.47, 4.28, 28.8], [2.49, 8.44, 26.0], [0.37, 6.37, 25.92], [2.47, 4.29, 37.47], [0.36, 2.2, 37.71], [0.37, 2.2, 34.7], [2.47, 4.29, 34.67], [2.47, 4.28, 31.76], [0.36, 2.19, 31.76], [0.36, 2.2, 28.86], [2.46, 0.11, 28.84], [2.48, 4.35, 25.93], [0.33, 2.2, 25.9]], "relaxed_positions_A": [[3.69, 20.58, 8.41], [4.07, 4.54, 7.09], [1.96, 3.82, 8.36], [1.64, 1.15, 8.35], [2.18, 0.07, 10.62], [2.1, 4.44, 10.87], [0.0, 3.48, 12.03], [0.0, 0.9, 12.03], [4.22, 0.0, 14.47], [4.22, 4.38, 14.47], [2.11, 3.48, 15.69], [2.11, 0.9, 15.69], [2.11, 0.0, 18.12], [2.11, 4.38, 18.12], [0.0, 3.54, 19.42], [0.0, 0.94, 19.27], [0.04, 20.9, 21.65], [4.03, 4.41, 21.87], [0.4, 3.03, 23.89], [2.14, 0.88, 22.84], [3.69, 6.65, 8.41], [4.07, 11.5, 7.09], [1.96, 10.79, 8.36], [1.64, 8.11, 8.35], [2.18, 7.03, 10.62], [2.1, 11.4, 10.87], [0.0, 10.45, 12.03], [0.0, 7.86, 12.03], [4.22, 6.97, 14.47], [4.22, 11.35, 14.47], [2.11, 10.45, 15.69], [2.11, 7.86, 15.69], [2.11, 6.97, 18.12], [2.11, 11.35, 18.12], [0.01, 10.46, 19.38], [4.22, 7.86, 19.31], [0.1, 6.94, 21.73], [4.11, 11.4, 21.78], [0.98, 10.2, 23.77], [2.15, 8.05, 22.8], [3.69, 13.61, 8.41], [4.07, 18.47, 7.09], [1.96, 17.75, 8.36], [1.64, 15.07, 8.35], [2.18, 14.0, 10.62], [2.1, 18.36, 10.87], [0.0, 17.41, 12.03], [0.0, 14.83, 12.03], [4.22, 13.93, 14.47], [4.22, 18.31, 14.47], [2.11, 17.41, 15.69], [2.11, 14.83, 15.69], [2.11, 13.93, 18.12], [2.11, 18.31, 18.12], [0.0, 17.42, 19.34], [0.01, 14.84, 19.31], [0.19, 13.93, 21.71], [4.2, 18.32, 21.79], [2.08, 17.27, 22.71], [2.28, 14.78, 22.96], [2.43, 0.1, 37.29], [0.32, 18.9, 37.53], [0.32, 18.9, 34.51], [2.43, 0.1, 34.49], [2.43, 0.09, 31.58], [0.32, 18.89, 31.58], [0.32, 18.89, 28.71], [2.43, 16.81, 28.75], [2.41, -0.04, 25.98], [0.3, 18.84, 25.8], [2.43, 16.81, 37.29], [0.32, 14.72, 37.53], [0.32, 14.72, 34.51], [2.43, 16.81, 34.49], [2.43, 16.8, 31.58], [0.32, 14.71, 31.58], [0.32, 14.7, 28.77], [2.44, 12.62, 28.75], [2.41, 16.74, 25.98], [0.29, 14.7, 25.95], [2.43, 12.63, 37.29], [0.32, 10.54, 37.53], [0.32, 10.54, 34.51], [2.43, 12.63, 34.49], [2.43, 12.63, 31.58], [0.32, 10.54, 31.58], [0.34, 10.54, 28.72], [2.44, 8.45, 28.78], [2.41, 12.69, 25.98], [0.29, 10.57, 25.81], [2.43, 8.45, 37.29], [0.32, 6.36, 37.53], [0.32, 6.36, 34.51], [2.43, 8.45, 34.49], [2.43, 8.45, 31.58], [0.32, 6.36, 31.58], [0.33, 6.34, 28.74], [2.43, 4.27, 28.75], [2.43, 8.42, 26.0], [0.32, 6.38, 25.86], [2.43, 4.27, 37.29], [0.32, 2.18, 37.53], [0.32, 2.19, 34.51], [2.43, 4.27, 34.49], [2.43, 4.27, 31.58], [0.32, 2.18, 31.58], [0.32, 2.21, 28.74], [2.43, 0.09, 28.76], [2.45, 4.37, 26.0], [0.3, 2.12, 25.87]], "largest_force_eV_per_A": 0.05}, "notes_on_the_results": {"known_limit": "Against measurements of liquid metals on crystals with a gap, this method's works of separation did worse than predicting no change. They are those of ideal, clean faces, and can be many times the measured ones, above all on diamond, SiC and nitrides. ", "warnings": ["The joined cell has rearranged, moving an atom of Cu in CuI by 2.0 Å, and another search could end elsewhere.", "Alone, the slab of CuI has rearranged, moving an atom of Cu by 1.4 Å. Its bare levels are that slab's, and the work is measured against it."]}, "run_times": ["structure search with the learned potential PET-MAD and D3 (110 atoms): 191 s on 16 vCPUs (AMD EPYC).", "r²SCAN+rVV10 potentials and edges of a bulk crystal in our DFT code (4 atoms): 6 s on 16 vCPUs (AMD EPYC).", "HSE06 band edges of a bulk crystal in our DFT code (4 atoms): 8 s on 16 vCPUs (AMD EPYC).", "r²SCAN+rVV10 relaxation of a slab in our DFT code, 3 runs (50 to 110 atoms): 84 to 739 s each on 16 vCPUs (AMD EPYC).", "r²SCAN+rVV10 single point of a slab in our DFT code, 3 runs (50 to 110 atoms): 53 to 425 s each on 16 vCPUs (AMD EPYC, Intel Xeon)."]}